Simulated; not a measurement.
{"formula": "Ba3Cu2Zn", "space_group": "P4/mmm", "property": "plasma frequency and Fermi velocity", "method": {"name": "r²SCAN", "program": "The DFT code and BoltzTraP2 26.3.1", "known_error": "In our tests on 28 metals, its plasma frequencies missed the measured ones by 13% in the median and were mostly too high, most of all in the magnets Fe and FeSn, at 1.7 and 2.6 times the measured."}, "notes": ["BoltzTraP2 interpolated the bands from 1791 irreducible k-points. The sums over the Fermi surface are at 300 K, without spin–orbit coupling. The plasma frequency is Drude's, unscreened. All electrons are taken to have one mean free path λ, which isn't calculated. Correlations that make electrons heavier are left out."], "structure": {"cell": {"a": 3.964, "c": 12.005}, "sites": [["Ba", "1a", 0, 0, 0], ["Ba", "2g", 0, 0, 0.3255], ["Cu", "2h", 0.5, 0.5, 0.164], ["Zn", "1d", 0.5, 0.5, 0.5]], "relaxed_in": "r²SCAN", "starting_structure": "a guess, made by putting other elements into a structure that a learned potential had relaxed, and scaling its cell"}, "values": {"plasma_frequency_eV": 3.91, "rms_fermi_velocity_1e5_m_per_s": 4.34, "resistivity_times_mean_free_path_1e-16_ohm_m2": 15.2, "lowest_plasma_frequency_eV": 3.87, "highest_plasma_frequency_eV": 4.0, "resistivity_times_mean_free_path_along_best_axis_1e-16_ohm_m2": 14.5, "resistivity_times_mean_free_path_along_worst_axis_1e-16_ohm_m2": 17.1}, "ground_state": {"method": "r²SCAN", "program": "dft", "energy_above_hull_meV_per_atom": 127, "magnetic_order": "none"}, "notes_on_the_results": {"notes": ["The plasma frequency is 3.87 eV in the ab plane and 4.00 along c, with a root mean square of 3.91. On their own k-mesh, these sums have 0.98 states per eV and atom at the Fermi level.", "The resistivity times λ is 14.5 × 10⁻¹⁶ Ω m² in the ab plane and 17.1 along c, with a harmonic mean of 15.2."]}, "run_times": {"this_property": ["r²SCAN single point with band energies, 2 runs (6 atoms, 256 k-points): 16 s (bands at 56 k-points) and 18 s (bands at 126 k-points) on 4 vCPUs (AMD EPYC).", "r²SCAN single point with band energies, 7 runs (6 atoms, 256 k-points): from 7 s (bands at 270 k-points) to 25 s (bands at 1,791 k-points) on 16 vCPUs (AMD EPYC), summing to 87 s.", "BoltzTraP2, band interpolation and Boltzmann transport, 5 runs (6 atoms, 7 bands): from 7 s (56 irreducible k-points) to 34 s (1,791 irreducible k-points) on 4 vCPUs (AMD EPYC), summing to 69 s.", "Together these used 30 vCPU-minutes."]}}